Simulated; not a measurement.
{"property": "cleavage", "host": "TiO2", "host_structure": "rutile-type", "plane": "(1 0 1)", "series": ["The cleavage of rutile-type TiO2", "The cleavage of rutile-type crystals on (1 0 1)"], "definition": "The work of separation is the energy to part the crystal at a cut, per unit area, and so is the sum of the two new faces' energies. The rigid one moves the two sides apart with no atom relaxed, and the traction is its slope with the opening. The cut is the one with the lowest relaxed work that was found in the plane's own cell, and the lowest work also counts any wider cell that was searched. Griffith's toughness is the stress intensity at which a sharp mode-I crack on this plane releases the lowest work, by anisotropic elasticity in plane strain. It is given as a range over the directions of the crack's front. It leaves out lattice trapping and plastic flow, so a ductile metal's real toughness is far higher. The z axis is the plane's normal, so a slab's upper face is (1 0 1).", "method": "r²SCAN in VASP 6.6.1 (a patched build), on 42 atoms that are 17.4 Å thick, in a cell of 4.60 × 5.46 Å, with about 12.5 Å of vacuum once they're apart. The learned potential PET-MAD ranked 21 cuts of the plane's own cell, and searched the lowest for other forms, in 134 relaxations from shakes and bursts of heat. It searched 3 doubled cells likewise, for reconstructions and stepped cuts, in 2896 more. r²SCAN then relaxed the starts that are listed, and every value and structure here is DFT's. No atom was added or removed, and a reconstruction of a longer period would be missed. Forms in which N or O pairs as in a molecule were left out, where there was any other. Proposed forms in which a layer peels off were left out, since in a metastable crystal they begin another phase. So were clean faces on which the search's heat or hard shakes had put an atom on another element's site, or sunk one metal below another, which takes diffusion. The slab's middle, with 10 of its atoms, was held as in the crystal. The rest was relaxed on 8 k-points, and the energy is on 25 k-points, with Gaussian smearing of 0.07 eV and, where its faces differ, a dipole correction. A relaxation had that only if the slab has a gap and its two vacuum levels differ by over 1 eV. The closed cell has the same points in the plane, and its cut was opened by lengthening its third vector. All values are from plane waves to 600 eV and the PAW datasets Ti_sv_GW and O_GW_new. Stresses were corrected for the basis's Pulay stress. Moments, parallel on each face, were tried on the atoms that lose bonds, in the rigid cut and in any low slab with a gap under 0.6 eV. A magnetic state is given if it's over 4 meV lower, so where moments are just setting in, a traction can be too high by a few per cent of the peak. PBEsol and r²SCAN+rVV10 repeated the key energies, and the traction at r²SCAN's peak, as single points on its structures, strained to their own lattices, but for r²SCAN+rVV10, which is on r²SCAN's. HSE06 repeated the relaxed work on the unstrained structures and 12 k-points, with r²SCAN's change to the finer mesh added. The other functionals had the starting moments of r²SCAN's magnetic states, and tried no others. Bader's charges are from critic2. Neighbours are listed out to 2.38 Å, or to 1.22 times the nearest one's distance if that is more, and gaps are those on the k-mesh. There is no spin–orbit coupling, zero-point motion or temperature.", "known_errors": "On the cases calculated so far, the main method missed its check against published measurements, most of them taken from abstracts or at second hand: Griffith's toughness was off by 31% (0.18 MPa√m) at the median of 37 measured planes of brittle crystals, and too low in 25, and the order was right in 92% of the pairs whose measurements differ by over 30%. The plane of lowest toughness was one that is seen to cleave most readily in 36 of 47 crystals. In a sample of planes, a finer k-mesh or a thicker slab moved the work by under 1%, but by 3% where a face reconstructs deeply. Single points in a second code, our DFT code, on the same structures gave most works within 2%, and all within about 4%. With dispersion a slab still attracts its images: twice the vacuum raised such functionals' works by up to 0.013 J/m², which is 3% of a layered crystal's. A harder search of the wider cells was then added wherever a wider form competes, except in metallic elements, but such a plane may have a still lower one. The traction is that of the cut of the lowest rigid work, and on the learned potential another cut's peak is over 10% lower in 4% of planes.", "doubts": ["Some of these results are doubtful; see the notes after them."], "rigid_work_of_separation_J_per_m2": {"r2SCAN": 3.94, "PBEsol": 3.65, "r2SCAN+rVV10": 4.38}, "relaxed_work_of_separation_J_per_m2": {"r2SCAN": 2.52, "PBEsol": 2.31, "r2SCAN+rVV10": 2.97, "HSE06": 2.28}, "relaxed_work_of_separation_in_a_wider_cell_J_per_m2": {"r2SCAN": 1.612, "PBEsol": 1.319, "r2SCAN+rVV10": 2.09, "HSE06": null}, "agreement_on_the_lowest_work": "The methods span 0.771 J/m², or 46% of their mean size.", "peak_traction_GPa": {"r2SCAN": 33.7, "PBEsol": 32.4, "r2SCAN+rVV10": 35.2}, "agreement_on_the_traction": "The methods span 2.8 GPa, or 8% of their mean size.", "opening_at_the_peak_r2SCAN_ang": 0.41, "Griffith_toughness_r2SCAN_MPa_sqrt_m": [0.75, 0.77], "stiffness_along_the_normal_r2SCAN_GPa": 458, "cut": {"bonds_broken_in_the_cell": "4 Ti–O of 1.95 Å", "outermost_atoms": "2 O on both faces", "gap_between_its_atomic_planes_ang": 0.97, "bonds_broken_per_nm2": 15.9, "rigid_work_per_broken_bond_r2SCAN_eV": 1.55}, "perfect_crystal_r2SCAN": {"space_group": "P4_2/mnm (136)", "conventional_cell_to_which_the_indices_refer": {"a_ang": 4.597, "c_ang": 2.953}, "gap_eV": 2.21, "atoms": [{"element": "O", "neighbours_ang": "2 Ti at 1.947, 1 Ti at 1.981", "bader_charge_e": -1.18}, {"element": "Ti", "neighbours_ang": "4 O at 1.947, 2 O at 1.981", "bader_charge_e": 2.37}]}, "rigid_opening_r2SCAN": {"columns": ["opening_ang", "energy_J_per_m2", "traction_GPa", "gap_eV"], "rows": ["0 | 0.0 | 0.02 | 2.21", "0.15 | 0.198 | 23.2 | 2.11", "0.3 | 0.627 | 32.2 | 1.96", "0.41 | 0.993 | 33.7 | 1.88", "0.45 | 1.128 | 33.5 | 1.85", "0.6 | 1.617 | 31.0 | 1.78", "0.8 | 2.188 | 25.6 | 1.73", "1.05 | 2.739 | 18.4 | 1.69", "1.4 | 3.245 | 10.8 | 1.68", "1.9 | 3.626 | 4.93 | 1.67", "2.6 | 3.841 | 1.63 | 1.68", "3.6 | 3.927 | 0.28 | 1.68", "apart | 3.945 | – | 1.68"]}, "starts_on_the_coarser_mesh_r2SCAN": [{"start": "the rigid cut", "cut": {"bonds_broken_in_the_cell": "4 Ti–O of 1.95 Å, 4 Ti–O of 1.98 Å", "outermost_atoms": "2 O on both faces", "shape": "the sides interlock by 0.97 Å"}, "work_J_per_m2": 2.56, "ended": "with atoms on other sites"}, {"start": "the rigid cut", "work_J_per_m2": 2.53}, {"start": "another start's end, with its atoms renumbered", "work_J_per_m2": 2.56}, {"start": "a shake of the best", "work_J_per_m2": 2.52, "ended": "as the one given"}, {"start": "the potential's lowest", "cells": 2, "cut": "another, which is stepped", "work_J_per_m2": 2.06}, {"start": "the potential's lowest", "cells": 2, "work_J_per_m2": 2.38}, {"start": "a shake of the best", "cells": 2, "cut": "another, which is stepped", "work_J_per_m2": 2.06}, {"start": "the potential's lowest", "cells": 2, "work_J_per_m2": 1.61, "ended": "as the one given"}, {"start": "a shake of the best", "cells": 2, "work_J_per_m2": 1.61}], "relaxed_slab_r2SCAN": {"slab_gap_eV": 2.32, "ionisation_energy_of_the_highest_filled_level_which_may_be_a_surface_state_eV": 6.93, "outermost_atoms_of_the_upper_face": [{"element": "O", "depth_ang": 0.0, "moved_outwards_ang": -0.03, "moved_sideways_ang": 0.1, "neighbours_ang": "1 Ti at 1.800, 1 Ti at 1.877", "bader_charge_e": -1.1}, {"element": "Ti", "depth_ang": 0.8, "moved_outwards_ang": -0.07, "moved_sideways_ang": 0.25, "neighbours_ang": "1 O at 1.801, 1 O at 1.818, 1 O at 1.877, 1 O at 2.034, 1 O at 2.132", "bader_charge_e": 2.29}, {"element": "O", "depth_ang": 1.45, "moved_outwards_ang": 0.03, "moved_sideways_ang": 0.02, "neighbours_ang": "1 Ti at 1.877, 1 Ti at 2.034, 1 Ti at 2.132", "bader_charge_e": -1.21}, {"element": "O", "depth_ang": 2.47, "moved_outwards_ang": -0.02, "moved_sideways_ang": 0.03, "neighbours_ang": "1 Ti at 1.818, 1 Ti at 1.995, 1 Ti at 2.028", "bader_charge_e": -1.16}], "outermost_atoms_of_the_lower_face": [{"element": "O", "depth_ang": 0.0, "moved_outwards_ang": -0.04, "moved_sideways_ang": 0.09, "neighbours_ang": "1 Ti at 1.800, 1 Ti at 1.877", "bader_charge_e": -1.1}, {"element": "Ti", "depth_ang": 0.8, "moved_outwards_ang": -0.08, "moved_sideways_ang": 0.25, "neighbours_ang": "1 O at 1.801, 1 O at 1.818, 1 O at 1.877, 1 O at 2.035, 1 O at 2.131", "bader_charge_e": 2.29}, {"element": "O", "depth_ang": 1.45, "moved_outwards_ang": 0.03, "moved_sideways_ang": 0.02, "neighbours_ang": "1 Ti at 1.877, 1 Ti at 2.035, 1 Ti at 2.131", "bader_charge_e": -1.21}, {"element": "O", "depth_ang": 2.47, "moved_outwards_ang": -0.03, "moved_sideways_ang": 0.02, "neighbours_ang": "1 Ti at 1.818, 1 Ti at 1.996, 1 Ti at 2.026", "bader_charge_e": -1.16}], "structure": {"cell_ang": [[4.597, 0.0, 0.0], [0.0, 5.463, 0.0], [0.0, 0.0, 28.9]], "atoms_ang": ["O -3.290 2.667 6.287", "O -3.606 -0.064 6.287", "Ti 0.225 -1.486 7.084", "Ti -2.526 1.246 7.085", "O -1.388 -0.433 7.738", "O -0.911 2.298 7.739", "O -3.217 1.101 8.761", "O -3.679 -1.630 8.759", "Ti -0.122 -3.236 9.439", "Ti -2.182 -0.504 9.438", "O -1.400 -2.023 10.240", "O -0.900 0.709 10.241", "O -3.184 -0.500 11.205", "O -3.712 -3.231 11.208", "Ti 0.031 -4.735 11.997", "Ti -2.350 -2.003 11.988", "O -1.401 -3.609 12.733", "O -0.898 -0.877 12.733", "O -3.196 -2.098 13.703", "O -3.699 -4.830 13.703", "Ti 0.000 -6.383 14.460", "Ti -2.298 -3.652 14.460", "O -1.401 -5.205 15.217", "O -0.898 -2.473 15.217", "O -3.196 -3.694 16.187", "O -3.699 -6.426 16.187", "Ti -0.042 -8.069 16.928", "Ti -2.271 -5.337 16.922", "O -1.414 -6.808 17.716", "O -0.883 -4.076 17.717", "O -3.196 -5.286 18.681", "O -3.696 -8.018 18.681", "Ti 0.123 -9.536 19.487", "Ti -2.415 -6.804 19.485", "O -1.378 -8.409 20.165", "O -0.916 -5.678 20.166", "O -3.207 -6.874 21.186", "O -3.683 -9.606 21.186", "Ti -0.223 -11.285 21.841", "Ti -2.068 -8.553 21.841", "O -1.303 -9.974 22.639", "O -0.989 -7.243 22.639"]}}, "slab_in_the_wider_cell_r2SCAN": {"cell": "5.46 × 9.19 Å", "sort": "a reconstruction of the same cut", "slab_gap_eV": 2.46, "ionisation_energy_of_the_highest_filled_level_which_may_be_a_surface_state_eV": 8.07, "outermost_atoms_of_either_face": [{"element": "O", "depth_ang": 0.0, "neighbours_ang": "1 Ti at 1.778, 1 Ti at 1.869", "bader_charge_e": -1.03}, {"element": "O", "depth_ang": 0.82, "neighbours_ang": "1 Ti at 1.764, 1 Ti at 1.886", "bader_charge_e": -1.06}, {"element": "Ti", "depth_ang": 0.95, "neighbours_ang": "1 O at 1.778, 1 O at 1.869, 1 O at 1.886, 1 O at 2.015, 1 O at 2.065", "bader_charge_e": 2.27}, {"element": "Ti", "depth_ang": 2.28, "neighbours_ang": "1 O at 1.764, 2 O at 1.908, 1 O at 1.943, 1 O at 2.043", "bader_charge_e": 2.28}, {"element": "O", "depth_ang": 2.32, "neighbours_ang": "1 Ti at 1.842, 1 Ti at 2.015, 1 Ti at 2.065", "bader_charge_e": -1.19}], "structure": {"cell_ang": [[0.0, 5.463, 0.0], [-9.194, 0.0, 0.0], [0.0, 0.0, 28.9]], "atoms_ang": ["O -1.577 2.442 5.453", "O -3.518 0.278 6.278", "Ti -0.577 -1.895 6.399", "Ti -1.721 0.837 6.399", "O -1.379 -0.663 7.777", "O -0.920 2.069 7.777", "O -3.241 1.069 8.863", "O -3.750 -1.419 8.737", "Ti -0.147 -3.153 9.432", "Ti -2.151 -0.423 9.432", "O -1.452 -2.039 10.243", "O -0.847 0.693 10.244", "O -3.176 -0.483 11.249", "O -3.710 -3.208 11.242", "Ti 0.010 -4.687 12.022", "Ti -2.308 -1.955 12.026", "O -1.401 -3.609 12.733", "O -0.898 -0.878 12.733", "O -3.196 -2.099 13.703", "O -3.699 -4.830 13.703", "Ti 0.000 -6.384 14.460", "Ti -2.298 -3.652 14.460", "O -1.401 -5.205 15.217", "O -0.898 -2.473 15.217", "O -3.196 -3.694 16.188", "O -3.699 -6.426 16.188", "Ti -0.010 -8.080 16.899", "Ti -2.301 -5.220 16.982", "O -1.411 -6.827 17.679", "O -0.878 -4.088 17.672", "O -3.183 -5.221 18.713", "O -3.712 -7.953 18.713", "Ti 0.147 -9.614 19.489", "Ti -2.162 -7.121 19.378", "O -1.451 -8.617 20.184", "O -0.943 -5.641 20.058", "O -3.844 -9.247 21.100", "O -3.051 -11.979 21.099", "Ti 0.578 -10.872 22.522", "Ti -2.207 -10.231 21.184", "O -1.220 -10.314 22.643", "O 0.721 -7.014 23.467", "O 1.220 3.010 6.278", "O -0.721 -0.289 5.453", "Ti 4.688 0.195 7.737", "Ti 2.207 2.927 7.737", "O 3.844 1.944 7.821", "O 3.052 4.675 7.821", "O 1.451 1.313 8.736", "O 0.943 -1.663 8.863", "Ti 4.735 -2.916 9.542", "Ti 2.162 -0.182 9.543", "O 3.183 -2.083 10.208", "O 3.712 0.650 10.207", "O 1.411 -0.477 11.242", "O 0.878 -3.216 11.249", "Ti 4.600 -4.815 11.942", "Ti 2.301 -2.084 11.939", "O 3.196 -3.609 12.733", "O 3.699 -0.878 12.733", "O 1.401 -2.099 13.703", "O 0.898 -4.830 13.703", "Ti 4.597 -6.384 14.460", "Ti 2.298 -3.652 14.460", "O 3.196 -5.205 15.217", "O 3.699 -2.473 15.217", "O 1.401 -3.694 16.188", "O 0.898 -6.426 16.188", "Ti 4.594 -7.952 16.979", "Ti 2.308 -5.349 16.895", "O 3.177 -6.820 17.672", "O 3.710 -4.096 17.679", "O 1.452 -5.264 18.677", "O 0.847 -7.996 18.677", "Ti 4.459 -9.851 19.379", "Ti 2.151 -6.880 19.489", "O 3.241 -8.373 20.058", "O 3.750 -5.885 20.184", "O 1.379 -6.641 21.144", "O 0.920 -9.373 21.144", "Ti 4.506 -12.962 21.184", "Ti 1.721 -8.140 22.522", "O 1.577 -9.746 23.468", "O 3.518 -7.582 22.643"]}}, "notes_on_the_results": {"doubts": ["The wider slab's relaxation reaches its held middle, whose bonds changed by up to 2.2% and whose forces reach 0.7 eV/Å. So a thicker slab may give a lower work.", "HSE06 gave no result in the wider cell. Its run crashed, or ran out of time or memory."]}, "run_times": ["r²SCAN relaxation of the crystal, in VASP (6 atoms): 274 s on 16 vCPUs (AMD EPYC).", "a search of cuts and their faces on the learned potential PET-MAD (42 atoms): 417 s on 16 vCPUs (Intel Xeon).", "r²SCAN relaxation of a slab, in VASP, 12 runs (42 to 84 atoms): 990 to 14,985 s each on 32 vCPUs (AMD EPYC).", "r²SCAN relaxation of a slab, from a shake, in VASP, 3 runs (42 to 84 atoms): 3,246 to 6,403 s each on 32 vCPUs (AMD EPYC).", "r²SCAN single point of a slab, in VASP, 9 runs (42 to 84 atoms): 695 to 3,643 s each on 32 vCPUs (AMD EPYC, Intel Xeon).", "r²SCAN single point of the closed cell, in VASP, 2 runs (42 atoms): 168 to 264 s each on 32 vCPUs (AMD EPYC, Intel Xeon).", "r²SCAN single point of a partly opened cut, in VASP, 11 runs (42 atoms): 294 to 660 s each on 32 vCPUs (AMD EPYC, Intel Xeon).", "PBEsol relaxation of the crystal, in VASP (6 atoms): 53 s on 16 vCPUs (AMD EPYC).", "PBEsol single point of the closed cell, in VASP (42 atoms): 1,571 s on 32 vCPUs (AMD EPYC).", "PBEsol single point of a slab, in VASP, 4 runs (42 to 84 atoms): 642 to 3,648 s each on 32 vCPUs (AMD EPYC, Intel Xeon).", "PBEsol single point of a partly opened cut, in VASP (42 atoms): 303 s on 32 vCPUs (AMD EPYC).", "r²SCAN+rVV10 single point of the closed cell, in VASP (42 atoms): 392 s on 32 vCPUs (AMD EPYC).", "r²SCAN+rVV10 single point of a slab, in VASP, 4 runs (42 to 84 atoms): 1,324 to 3,710 s each on 32 vCPUs (AMD EPYC).", "r²SCAN+rVV10 single point of a partly opened cut, in VASP (42 atoms): 478 s on 32 vCPUs (AMD EPYC).", "HSE06 single point of the closed cell, in VASP (42 atoms): 10,932 s on 32 vCPUs (AMD EPYC).", "HSE06 single point of a slab, in VASP (42 atoms): 19,007 s on 32 vCPUs (AMD EPYC).", "a search of faces in a wider cell on the learned potential PET-MAD, 6 runs (84 atoms): 2,020 to 6,012 s each on 16 vCPUs (AMD EPYC, Intel Xeon).", "a single point, in VASP, with no result as it passed its time limit: 36,004 s on 32 vCPUs (AMD EPYC).", "r²SCAN phonons and stiffness of the unstrained crystal, in VASP (24 atoms): 652 s on 32 vCPUs (AMD EPYC)."]}